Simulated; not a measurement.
{"series": "Guests on Se's site in MgZn7Se8 (F-43m)", "what_changes": "the guest", "about": "These values are gathered from the members' own records, and the series may have further members that aren't given here. A pair of members is compared in the methods that have both. The methods disagree on it if two put it in opposite orders, each by more than any stated margin, and it's otherwise too close to tell if one is within that margin. Signs are counted likewise. A percentage is null where the mean size is within the margin. Agreement between methods doesn't show that they're right.", "quantities": [{"quantity": "the donor level, at which it stops being positive, in eV below the conduction-band bottom", "methods_and_checks": ["Each member is one guest atom in a supercell at one k-point, corrected for the cell's size, and usually by a larger cell in r²SCAN, which in narrow gaps has four. With VASP its structures were searched for in PBEsol and relaxed in r²SCAN, with rVV10 where that is named. The hybrids HSE06 and DD-RSH-CAM, in our DFT code, start mainly from those and from each other's, and r²SCAN's levels are set against HSE06's band edges, so the three aren't independent. Spin–orbit coupling is left out. Where an element has several sites, members may be on different ones. A value that isn't settled is left out, and the members' own records have further doubts. On 104 measured levels r²SCAN was 14% of the gap off on average, which passed our mark. It missed on 3d metals on a site and in Ge. On 105 measured levels HSE06 was 13% of the gap off on average, which passed our mark. It missed on 3d metals on a site, on interstitials and in Ge. On 98 measured levels DD-RSH-CAM was 16% of the gap off on average, which passed our mark. It missed on 3d metals on a site, on interstitials, in Ge, on single acceptors, on interstitial hydrogen and on 3d metals. The tests of the method as it's run here weren't blind: the calculation, and our rules for which values count, were refined after results on those cases had been seen, though nothing was fitted to them. In earlier blind tests against measurement, all three passed our mark on hydrogen and missed it on single donors, and r²SCAN passed it on 3d metals and missed it on single acceptors. A level in the gap is never negative, so the tally of signs says nothing here."], "members": [{"member": "H", "note": "It is (+1/−1) in each method.", "r²SCAN": 0.48, "HSE06": 0.39, "DD-RSH-CAM": 0.73}, {"member": "B", "note": "It is (+3/0) in r²SCAN and DD-RSH-CAM.", "r²SCAN": 1.67, "HSE06": 1.47, "DD-RSH-CAM": 1.94}, {"member": "C", "note": "It is (+1/−1) in r²SCAN.", "r²SCAN": 2.1, "HSE06": 2.04, "DD-RSH-CAM": 2.56}, {"member": "N", "note": "None is counted, though there may be one, in r²SCAN and HSE06.", "DD-RSH-CAM": 2.98}, {"member": "O", "note": "None was found in each method."}, {"member": "F", "note": "It is (+1/−1) in each method.", "r²SCAN": 0.42, "HSE06": 0.32, "DD-RSH-CAM": 0.68}, {"member": "Si", "note": "It is (+2/0) in each method.", "r²SCAN": 1.88, "HSE06": 1.71, "DD-RSH-CAM": 2.09}, {"member": "P", "note": "None is counted, though there may be one, in r²SCAN.", "HSE06": 2.3, "DD-RSH-CAM": 2.69}, {"member": "S", "note": "None was found in each method."}, {"member": "Cl", "note": "A hydrogen-like model gives it in each method.", "r²SCAN": 0.02, "HSE06": 0.02, "DD-RSH-CAM": 0.02}, {"member": "Ge", "r²SCAN": 1.82, "HSE06": 1.73, "DD-RSH-CAM": 2.05}, {"member": "As", "r²SCAN": 2.37, "HSE06": 2.14, "DD-RSH-CAM": 2.56}, {"member": "Br", "note": "A hydrogen-like model gives it in each method.", "r²SCAN": 0.02, "HSE06": 0.02, "DD-RSH-CAM": 0.02}, {"member": "Sn", "r²SCAN": 1.3, "HSE06": 1.25, "DD-RSH-CAM": 1.56}, {"member": "Sb", "note": "It isn't settled in r²SCAN.", "HSE06": 2.09, "DD-RSH-CAM": 2.46}, {"member": "Te", "note": "None was found in each method."}, {"member": "I", "note": "A hydrogen-like model gives it in each method.", "r²SCAN": 0.02, "HSE06": 0.02, "DD-RSH-CAM": 0.02}, {"member": "Bi", "r²SCAN": 1.69, "HSE06": 1.75, "DD-RSH-CAM": 2.12}], "agreement": {"margin": 0.05, "all methods": {"on_each_member's_sign": {"agree": 11, "disagree": 0, "too_close_to_tell": 3}, "on_each_pair's_order": {"agree": 80, "disagree": 1, "too_close_to_tell": 10}}, "HSE06 against DD-RSH-CAM": {"on_each_member's_sign": {"agree": 11, "disagree": 0, "too_close_to_tell": 3}, "on_each_pair's_order": {"agree": 81, "disagree": 0, "too_close_to_tell": 10}, "mean_difference": -0.304, "mean_absolute_difference_as_percent_of_the_mean_size": 19.8, "mean_absolute_difference_in_changes_between_members_as_percent_of_their_mean_size": 15.6}, "r²SCAN against DD-RSH-CAM": {"on_each_member's_sign": {"agree": 9, "disagree": 0, "too_close_to_tell": 3}, "on_each_pair's_order": {"agree": 57, "disagree": 1, "too_close_to_tell": 8}, "mean_difference": -0.213, "mean_absolute_difference_as_percent_of_the_mean_size": 15.7, "mean_absolute_difference_in_changes_between_members_as_percent_of_their_mean_size": 14.7}}}, {"quantity": "the acceptor level, at which it turns negative, in eV above the valence-band top", "methods_and_checks": ["Each member is one guest atom in a supercell at one k-point, corrected for the cell's size, and usually by a larger cell in r²SCAN, which in narrow gaps has four. With VASP its structures were searched for in PBEsol and relaxed in r²SCAN, with rVV10 where that is named. The hybrids HSE06 and DD-RSH-CAM, in our DFT code, start mainly from those and from each other's, and r²SCAN's levels are set against HSE06's band edges, so the three aren't independent. Spin–orbit coupling is left out. Where an element has several sites, members may be on different ones. A value that isn't settled is left out, and the members' own records have further doubts. On 104 measured levels r²SCAN was 14% of the gap off on average, which passed our mark. It missed on 3d metals on a site and in Ge. On 105 measured levels HSE06 was 13% of the gap off on average, which passed our mark. It missed on 3d metals on a site, on interstitials and in Ge. On 98 measured levels DD-RSH-CAM was 16% of the gap off on average, which passed our mark. It missed on 3d metals on a site, on interstitials, in Ge, on single acceptors, on interstitial hydrogen and on 3d metals. The tests of the method as it's run here weren't blind: the calculation, and our rules for which values count, were refined after results on those cases had been seen, though nothing was fitted to them. In earlier blind tests against measurement, all three passed our mark on hydrogen and missed it on single donors, and r²SCAN passed it on 3d metals and missed it on single acceptors. A level in the gap is never negative, so the tally of signs says nothing here."], "members": [{"member": "H", "note": "It is (+1/−1) in each method.", "r²SCAN": 2.02, "HSE06": 2.11, "DD-RSH-CAM": 2.47}, {"member": "B", "r²SCAN": 1.14, "HSE06": 1.19, "DD-RSH-CAM": 1.55}, {"member": "C", "note": "It is (+1/−1) in r²SCAN.", "r²SCAN": 0.4, "HSE06": 0.57, "DD-RSH-CAM": 1.05}, {"member": "N", "note": "A hydrogen-like model gives it in HSE06. It rests on a trapped carrier's orbital in r²SCAN.", "r²SCAN": 0.16, "HSE06": 0.13, "DD-RSH-CAM": 0.4}, {"member": "O", "note": "None was found in each method."}, {"member": "F", "note": "It is (+1/−1) in each method.", "r²SCAN": 2.08, "HSE06": 2.18, "DD-RSH-CAM": 2.52}, {"member": "Si", "note": "It isn't settled in r²SCAN.", "HSE06": 1.23, "DD-RSH-CAM": 1.65}, {"member": "P", "note": "It rests on a trapped carrier's orbital in r²SCAN.", "r²SCAN": 0.86, "HSE06": 0.69, "DD-RSH-CAM": 1.02}, {"member": "S", "note": "None was found in each method."}, {"member": "Cl", "note": "None was found in each method."}, {"member": "Ge", "note": "It isn't settled in r²SCAN.", "HSE06": 1.39, "DD-RSH-CAM": 1.8}, {"member": "As", "r²SCAN": 0.75, "HSE06": 0.67, "DD-RSH-CAM": 1.02}, {"member": "Br", "note": "None was found in each method."}, {"member": "Sn", "note": "It isn't settled in r²SCAN.", "HSE06": 1.69, "DD-RSH-CAM": 2.1}, {"member": "Sb", "note": "It rests on a trapped carrier's orbital in r²SCAN.", "r²SCAN": 1.17, "HSE06": 1.11, "DD-RSH-CAM": 1.47}, {"member": "Te", "note": "None was found in each method."}, {"member": "I", "note": "None is counted, though there may be one, in each method."}, {"member": "Bi", "r²SCAN": 1.36, "HSE06": 1.3, "DD-RSH-CAM": 1.67}], "agreement": {"margin": 0.05, "all methods": {"on_each_member's_sign": {"agree": 12, "disagree": 0}, "on_each_pair's_order": {"agree": 59, "disagree": 0, "too_close_to_tell": 7}}, "DD-RSH-CAM against HSE06": {"on_each_member's_sign": {"agree": 12, "disagree": 0}, "on_each_pair's_order": {"agree": 60, "disagree": 0, "too_close_to_tell": 6}, "mean_difference": 0.372, "mean_absolute_difference_as_percent_of_the_mean_size": 31.3, "mean_absolute_difference_in_changes_between_members_as_percent_of_their_mean_size": 8.3}, "r²SCAN against HSE06": {"on_each_member's_sign": {"agree": 9, "disagree": 0}, "on_each_pair's_order": {"agree": 34, "disagree": 0, "too_close_to_tell": 2}, "mean_difference": -0.00111, "mean_absolute_difference_as_percent_of_the_mean_size": 8.1, "mean_absolute_difference_in_changes_between_members_as_percent_of_their_mean_size": 15.8}}}, {"quantity": "formation energy from the elements at 0 K, with the Fermi level in mid-gap, in eV", "methods_and_checks": ["The guest comes from its element at 0 K, and any atom that it replaces returns to its own, so no compound limits their chemical potentials. The Fermi level is in the middle of HSE06's gap, and each method has its own lowest charge there. The elements have r²SCAN's structures and magnetic orders in each method, but for weak moments and moves worth under 0.05 eV, and any change that r²SCAN found in a larger supercell is added in each. Unless it's noted otherwise, the r²SCAN and rev-vdW-DF2 values are VASP's, shifted by our DFT code's difference from it on single points in r²SCAN. The HSE06 value comes from the same code and supercells as its levels, with no dispersion forces. The rev-vdW-DF2 value comes from single points in VASP on r²SCAN's structures and spins, at each charge within 0.5 eV of the lowest in r²SCAN. HSE06's and rev-vdW-DF2's formation energies haven't been checked against measurements."], "members": [{"member": "H", "r²SCAN": 2.83, "HSE06": 2.71, "rev-vdW-DF2": 2.6}, {"member": "B", "r²SCAN": 5.93, "HSE06": 6.25, "rev-vdW-DF2": 5.44}, {"member": "C", "r²SCAN": 5.45, "HSE06": 5.75, "rev-vdW-DF2": 5.06}, {"member": "N", "r²SCAN": 2.32, "HSE06": 2.54, "rev-vdW-DF2": 1.86}, {"member": "O", "r²SCAN": -0.98, "HSE06": -0.88, "rev-vdW-DF2": -1.39}, {"member": "F", "r²SCAN": -1.82, "HSE06": -1.85, "rev-vdW-DF2": -1.86}, {"member": "Si", "r²SCAN": 4.33, "HSE06": 4.61}, {"member": "P", "r²SCAN": 1.9, "HSE06": 2.02, "rev-vdW-DF2": 1.74}, {"member": "S", "r²SCAN": -0.27, "HSE06": -0.25, "rev-vdW-DF2": -0.37}, {"member": "Cl", "r²SCAN": -0.36, "HSE06": -0.27, "rev-vdW-DF2": -0.5}, {"member": "Ge", "r²SCAN": 3.99, "HSE06": 4.22, "rev-vdW-DF2": 3.61}, {"member": "As", "r²SCAN": 1.81, "HSE06": 1.96, "rev-vdW-DF2": 1.69}, {"member": "Br", "r²SCAN": 0.15, "HSE06": 0.14, "rev-vdW-DF2": 0.16}, {"member": "Sn", "r²SCAN": 4.08, "HSE06": 4.34, "rev-vdW-DF2": 3.76}, {"member": "Sb", "r²SCAN": 2.6, "HSE06": 2.75, "rev-vdW-DF2": 2.53}, {"member": "Te", "r²SCAN": 0.68, "HSE06": 0.7, "rev-vdW-DF2": 0.72}, {"member": "I", "r²SCAN": 0.76, "HSE06": 0.75, "rev-vdW-DF2": 0.75}, {"member": "Bi", "r²SCAN": 3.24, "HSE06": 3.41, "rev-vdW-DF2": 3.1}], "agreement": {"margin": 0.1, "all methods": {"on_each_member's_sign": {"agree": 18, "disagree": 0}, "on_each_pair's_order": {"agree": 148, "disagree": 0, "too_close_to_tell": 5}}, "HSE06 against r²SCAN": {"on_each_member's_sign": {"agree": 18, "disagree": 0}, "on_each_pair's_order": {"agree": 148, "disagree": 0, "too_close_to_tell": 5}, "mean_difference": 0.126, "mean_absolute_difference_as_percent_of_the_mean_size": 6.0, "mean_absolute_difference_in_changes_between_members_as_percent_of_their_mean_size": 5.7}, "rev-vdW-DF2 against r²SCAN": {"on_each_member's_sign": {"agree": 17, "disagree": 0}, "on_each_pair's_order": {"agree": 131, "disagree": 0, "too_close_to_tell": 5}, "mean_difference": -0.201, "mean_absolute_difference_as_percent_of_the_mean_size": 9.0, "mean_absolute_difference_in_changes_between_members_as_percent_of_their_mean_size": 7.8}}}, {"quantity": "its charge with the Fermi level in mid-gap", "methods_and_checks": ["Each member is one guest atom in a supercell at one k-point, corrected for the cell's size, and usually by a larger cell in r²SCAN, which in narrow gaps has four. With VASP its structures were searched for in PBEsol and relaxed in r²SCAN, with rVV10 where that is named. The hybrids HSE06 and DD-RSH-CAM, in our DFT code, start mainly from those and from each other's, and r²SCAN's levels are set against HSE06's band edges, so the three aren't independent. Spin–orbit coupling is left out. Where an element has several sites, members may be on different ones. A value that isn't settled is left out, and the members' own records have further doubts. On 104 measured levels r²SCAN was 14% of the gap off on average, which passed our mark. It missed on 3d metals on a site and in Ge. On 105 measured levels HSE06 was 13% of the gap off on average, which passed our mark. It missed on 3d metals on a site, on interstitials and in Ge. On 98 measured levels DD-RSH-CAM was 16% of the gap off on average, which passed our mark. It missed on 3d metals on a site, on interstitials, in Ge, on single acceptors, on interstitial hydrogen and on 3d metals. The tests of the method as it's run here weren't blind: the calculation, and our rules for which values count, were refined after results on those cases had been seen, though nothing was fitted to them. In earlier blind tests against measurement, all three passed our mark on hydrogen and missed it on single donors, and r²SCAN passed it on 3d metals and missed it on single acceptors. In the tallies, a charge of 0 or two equal charges count as too close to tell."], "members": [{"member": "H", "r²SCAN": 1.0, "HSE06": 1.0, "DD-RSH-CAM": 1.0}, {"member": "B", "r²SCAN": -1.0, "HSE06": -1.0, "DD-RSH-CAM": -1.0}, {"member": "C", "r²SCAN": -1.0, "HSE06": -1.0, "DD-RSH-CAM": -1.0}, {"member": "N", "r²SCAN": -1.0, "HSE06": -1.0, "DD-RSH-CAM": -1.0}, {"member": "O", "r²SCAN": 0.0, "HSE06": 0.0, "DD-RSH-CAM": 0.0}, {"member": "F", "r²SCAN": 1.0, "HSE06": 1.0, "DD-RSH-CAM": 1.0}, {"member": "Si", "r²SCAN": -1.0, "HSE06": -1.0, "DD-RSH-CAM": 0.0}, {"member": "P", "r²SCAN": -1.0, "HSE06": -1.0, "DD-RSH-CAM": -1.0}, {"member": "S", "r²SCAN": 0.0, "HSE06": 0.0, "DD-RSH-CAM": 0.0}, {"member": "Cl", "r²SCAN": 1.0, "HSE06": 1.0, "DD-RSH-CAM": 1.0}, {"member": "Ge", "r²SCAN": 0.0, "HSE06": 0.0, "DD-RSH-CAM": 0.0}, {"member": "As", "r²SCAN": -1.0, "HSE06": -1.0, "DD-RSH-CAM": -1.0}, {"member": "Br", "r²SCAN": 1.0, "HSE06": 1.0, "DD-RSH-CAM": 1.0}, {"member": "Sn", "r²SCAN": 0.0, "HSE06": 0.0, "DD-RSH-CAM": 1.0}, {"member": "Sb", "r²SCAN": -1.0, "HSE06": -1.0, "DD-RSH-CAM": -1.0}, {"member": "Te", "r²SCAN": 0.0, "HSE06": 0.0, "DD-RSH-CAM": 0.0}, {"member": "I", "r²SCAN": 1.0, "HSE06": 1.0, "DD-RSH-CAM": 1.0}, {"member": "Bi", "r²SCAN": 0.0, "HSE06": 0.0, "DD-RSH-CAM": 0.0}], "agreement": {"all methods": {"on_each_member's_sign": {"agree": 11, "disagree": 0, "too_close_to_tell": 7}, "on_each_pair's_order": {"agree": 97, "disagree": 0, "too_close_to_tell": 56}}, "HSE06 against r²SCAN": {"on_each_member's_sign": {"agree": 12, "disagree": 0, "too_close_to_tell": 6}, "on_each_pair's_order": {"agree": 107, "disagree": 0, "too_close_to_tell": 46}, "mean_difference": 0.0, "mean_absolute_difference_as_percent_of_the_mean_size": 0.0, "mean_absolute_difference_in_changes_between_members_as_percent_of_their_mean_size": 0.0}, "DD-RSH-CAM against r²SCAN": {"on_each_member's_sign": {"agree": 11, "disagree": 0, "too_close_to_tell": 7}, "on_each_pair's_order": {"agree": 97, "disagree": 0, "too_close_to_tell": 56}, "mean_difference": 0.111, "mean_absolute_difference_as_percent_of_the_mean_size": 16.7, "mean_absolute_difference_in_changes_between_members_as_percent_of_their_mean_size": 22.5}}}, {"quantity": "the distance from the guest to its nearest atom at that charge, in Å", "methods_and_checks": ["It is VASP's, in the first supercell, after a search in PBEsol, and wasn't checked against measurement. Each functional relaxes from the last one's structure, and stops once it's predicted to gain under 8 meV more (16 in r²SCAN, after its first step), so distances may be a few hundredths of an Å off its own minimum, or still the last one's."], "members": [{"member": "H", "r²SCAN": 1.69}, {"member": "B", "r²SCAN": 2.04}, {"member": "C", "r²SCAN": 1.98}, {"member": "N", "r²SCAN": 1.96}, {"member": "O", "r²SCAN": 2.01}, {"member": "F", "r²SCAN": 1.89}, {"member": "Si", "r²SCAN": 2.32}, {"member": "P", "r²SCAN": 2.28}, {"member": "S", "r²SCAN": 2.35}, {"member": "Cl", "r²SCAN": 2.44}, {"member": "Ge", "r²SCAN": 2.38}, {"member": "As", "r²SCAN": 2.38}, {"member": "Br", "r²SCAN": 2.61}, {"member": "Sn", "r²SCAN": 2.52}, {"member": "Sb", "r²SCAN": 2.51}, {"member": "Te", "r²SCAN": 2.6}, {"member": "I", "r²SCAN": 2.77}, {"member": "Bi", "r²SCAN": 2.61}]}]}